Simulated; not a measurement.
{"material": "amorphous Si₄₆La₄₃Al₁₁ oxide", "family": "silicate, aluminate and oxynitride glasses", "design": {"Al": 11, "Mg": 0, "Sr": 0, "La": 43, "Y": 0, "Sc": 0, "Ta": 0, "Ti": 0, "nitrogen": 0}, "nominal_atomic_percent": {"Si": 16.85, "La": 15.75, "Al": 4.03, "O": 63.37}, "method": "One small cell of this glass, which a learned potential quenched from the melt. r²SCAN in the DFT code relaxed the atoms without spin, in a cell whose volume the potential had set, and HSE06 was run on the result. A gap lies between a cell's highest filled and lowest empty levels at Γ, so tail and defect states count. The formation energy is from the elements' crystals and O₂ and N₂ molecules, with no correction. The quench is many orders of magnitude faster than any real melt's, and the glass has no hydrogen or pores, so a deposited film may be denser or lighter. This composition may crystallise or unmix when it is really melted.", "check_against_measurements": "None of these values has been checked against measurements.", "atoms_in_the_cell": {"Al": 3, "La": 13, "O": 50, "Si": 13}, "shows_crystalline_order": false, "formation_energy_ev_per_atom": -3.329, "r2scan_gap_ev": 4.412, "hse06_gap_ev": 5.569, "relaxation": {"converged": true, "steps": 12, "energy_change_ev": -0.134, "largest_force_left_ev_per_angstrom": 0.065}, "structure_from_the_learned_potential": {"cubic_cell_side_angstrom": 10.521, "positions_angstrom": {"Al": [[3.077, 10.184, 8.211], [2.485, 0.26, 0.472], [10.508, 1.361, 1.626]], "La": [[3.467, 4.707, 10.024], [2.401, 6.93, 6.193], [5.412, 0.108, 3.093], [10.404, 1.851, 8.919], [9.454, 8.726, 1.143], [1.073, 9.843, 4.563], [8.117, 3.24, 3.462], [7.584, 0.081, 6.659], [6.661, 6.603, 3.593], [7.599, 5.307, 10.233], [2.376, 7.098, 2.497], [5.934, 4.062, 6.774], [2.539, 3.018, 3.19]], "O": [[5.805, 3.689, 9.345], [7.278, 5.752, 7.801], [2.889, 8.195, 4.501], [6.092, 9.122, 10.441], [2.142, 0.662, 9.312], [9.709, 0.562, 2.938], [10.142, 3.086, 1.756], [9.986, 0.438, 0.269], [3.357, 0.807, 4.113], [6.511, 1.144, 10.187], [1.551, 4.848, 1.928], [0.635, 8.423, 6.698], [2.685, 4.446, 5.14], [3.838, 2.367, 6.302], [4.747, 10.478, 8.615], [7.668, 9.373, 2.822], [1.259, 3.161, 6.945], [9.454, 2.063, 6.549], [4.108, 3.425, 1.273], [2.165, 6.601, 10.355], [5.351, 0.197, 5.601], [5.502, 2.55, 3.207], [6.905, 4.518, 4.882], [2.115, 9.051, 0.514], [9.687, 10.29, 7.997], [9.176, 9.711, 5.073], [8.328, 3.001, 9.624], [6.808, 2.032, 7.668], [1.088, 3.675, 10.135], [0.942, 1.833, 4.694], [6.95, 7.492, 5.764], [5.21, 6.491, 10.455], [8.906, 5.804, 3.489], [0.246, 8.199, 9.322], [4.251, 0.303, 0.742], [0.854, 6.377, 4.536], [5.022, 8.109, 2.157], [8.631, 8.034, 7.769], [2.752, 8.455, 8.481], [9.294, 6.139, 6.13], [7.356, 7.261, 1.149], [2.788, 10.502, 6.53], [7.506, 1.018, 4.265], [0.504, 8.522, 2.65], [9.776, 5.484, 0.543], [6.765, 4.335, 1.793], [4.637, 5.209, 3.076], [10.147, 4.028, 4.889], [1.728, 1.192, 1.731], [3.485, 4.638, 7.566]], "Si": [[5.268, 3.906, 2.317], [0.349, 4.362, 0.909], [0.139, 2.72, 5.752], [1.851, 8.051, 9.777], [7.987, 6.843, 6.816], [9.948, 5.689, 4.697], [5.813, 7.742, 0.773], [5.354, 0.003, 10.091], [3.877, 0.814, 5.66], [6.855, 2.438, 9.252], [2.775, 3.628, 6.504], [10.12, 8.756, 7.872], [8.524, 10.366, 3.767]]}}, "structure_relaxed_by_dft": {"cubic_cell_side_angstrom": 10.521, "positions_angstrom": {"Al": [[3.062, 10.201, 8.22], [2.453, 0.248, 0.494], [10.495, 1.394, 1.637]], "La": [[3.481, 4.722, 10.005], [2.304, 6.905, 6.179], [5.428, 0.112, 3.091], [10.396, 1.847, 8.911], [9.427, 8.73, 1.096], [1.037, 9.914, 4.596], [8.142, 3.218, 3.44], [7.517, 10.445, 6.67], [6.63, 6.521, 3.585], [7.619, 5.305, 10.211], [2.311, 7.154, 2.47], [6.01, 3.931, 6.809], [2.524, 3.095, 3.17]], "O": [[5.878, 3.655, 9.346], [7.307, 5.701, 7.76], [2.832, 8.193, 4.523], [6.029, 9.088, 10.42], [2.101, 0.644, 9.328], [9.676, 0.782, 3.048], [10.172, 3.133, 1.744], [9.947, 0.431, 0.318], [3.362, 0.796, 4.095], [6.484, 1.126, 10.289], [1.59, 4.883, 1.866], [0.6, 8.471, 6.677], [2.667, 4.501, 5.152], [3.855, 2.393, 6.232], [4.733, 10.508, 8.633], [7.719, 9.493, 2.748], [1.305, 3.217, 6.987], [9.525, 2.085, 6.58], [4.136, 3.414, 1.221], [2.135, 6.593, 10.293], [5.302, 0.159, 5.63], [5.597, 2.495, 3.1], [6.921, 4.46, 4.894], [2.108, 9.026, 0.511], [9.599, 10.274, 8.015], [9.161, 9.709, 5.058], [8.358, 2.951, 9.727], [6.897, 1.895, 7.764], [1.098, 3.67, 10.104], [1.045, 1.891, 4.75], [6.978, 7.493, 5.748], [5.197, 6.46, 10.488], [8.881, 5.749, 3.461], [0.249, 8.228, 9.309], [4.218, 0.28, 0.772], [0.83, 6.386, 4.437], [5.028, 8.088, 2.176], [8.626, 7.988, 7.769], [2.753, 8.464, 8.456], [9.328, 6.163, 6.093], [7.353, 7.266, 1.142], [2.746, 0.046, 6.549], [7.453, 0.992, 4.361], [0.473, 8.626, 2.655], [9.804, 5.517, 0.496], [6.78, 4.386, 1.804], [4.615, 5.1, 3.105], [10.168, 4.033, 4.884], [1.709, 1.192, 1.754], [3.572, 4.618, 7.56]], "Si": [[5.291, 3.871, 2.27], [0.371, 4.388, 0.86], [0.194, 2.766, 5.788], [1.857, 8.056, 9.749], [7.999, 6.803, 6.788], [9.94, 5.677, 4.662], [5.801, 7.719, 0.784], [5.321, 10.516, 10.122], [3.846, 0.822, 5.647], [6.902, 2.38, 9.325], [2.813, 3.661, 6.496], [10.092, 8.756, 7.877], [8.523, 10.438, 3.78]]}}, "run_times": ["a learned potential's quench at 7 K/ps in LAMMPS, 4 melts to a run, 4 runs (396 to 404 atoms): 4,003 to 4,147 s each on 4 vCPUs (AMD EPYC).", "a learned potential's quench of 6 small cells in LAMMPS (82 atoms): 190 s on 4 vCPUs (AMD EPYC).", "r²SCAN relaxation, 6 runs (79 to 82 atoms): 43 to 82 s each on 16 vCPUs (AMD EPYC, Intel Xeon).", "r²SCAN single point, 6 runs (79 to 82 atoms): 8 to 16 s each on 16 vCPUs (AMD EPYC, Intel Xeon).", "HSE06 single point, 6 runs (79 to 82 atoms): 15 to 34 s each on 16 vCPUs (AMD EPYC, Intel Xeon)."]}